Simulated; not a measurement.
{"title": "Electromigration barriers: the Si vacancy in ScSi", "crystal": {"formula": "ScSi", "structure": "CrB type", "space group": "Cmcm (63)", "r²SCAN conventional cell's edges in Å, and its angles": [3.992, 9.892, 3.663, 90.0, 90.0, 90.0]}, "method": "Plane-wave PAW DFT in our DFT code, in a periodic cell of 96 sites, at the perfect crystal's lattice at 0 K, with no spin–orbit coupling or zero-point energy. The learned potential PET-MAD proposed the starting structures, and gives none of the values. Structures and vibrations are r²SCAN's, without spin, with 0.25 eV of Gaussian smearing and k-points about 0.25 Å⁻¹ apart. Energies are single points on an interpolated mesh that is three times as fine, extrapolated from 0.15 eV of smearing to none, each with a search for lower electronic and magnetic states at 0.39 Å⁻¹. PBEsol and RPBE take those structures, scaled to their own volumes of the crystal. The smooth cutoff's middle is 360 eV in r²SCAN and 360 eV in the others. Each energy is corrected to zero pressure, by r²SCAN's stress and bulk modulus.", "lab_check": "This method missed its lab check. The main method differed from the measured values of 12 energies of vacancies' formation and migration by 12% on average; 5 elements' activation energies of self-diffusion by 3% on average; 5 elements' diffusion coefficients at high temperatures by a factor of 6.9 on average (all too low); 7 tracers' activation energies in compounds by 27% on average (5 too high); and 4 tracers' diffusion coefficients in compounds by a factor of 110 on average (all too low). Those are in Al, Co, Cu, Mo, MoSi2, Ni2Si, Ni3Al, NiAl, TiAl and W, and we found no firm value for Ru, Rh or Ir. Only the compounds' tracers were outside our limits. Compounds were taken as exactly stoichiometric, though a slight excess of one element can move their energies by more than these misses.", "our_tests": "In r²SCAN, in five or six crystals of high symmetry, cells of over twice the size moved 24 single defects' formation energies by 2% on average (0.13 eV at most), and 10 vacancies' barriers by 2% (0.08 eV). One of those cells' 9 searches for an interstitial missed its lowest form, by 0.2 eV. Denser k-points moved such energies by under 1% on average, and prefactors by up to threefold. A second search, on another potential, repeated 20 of 20 defects' barriers, and VASP's single points differed on 13 by under 1% on average (0.04 eV at most). A search can still miss a lower form or route. ", "about": "As this defect travels it carries 1 Si atom the other way. A migration barrier is the highest saddle of the lowest route found on which the defect advances without end, over the lowest form that has the same atoms, which needn't lie on that route. How much it carries depends on its number too, so the activation energy adds its formation energy, with atoms taken from or given to the bulk. That is an effective energy at 300 °C, with the chemical potentials that the bulk's single defects set at the exact composition. Rates are from classical harmonic transition-state theory, with the forms in equilibrium with each other, and are poor for barriers under about 0.15 eV. All methods use r²SCAN's vibrations of all the free atoms, in which any mode under 1.0 THz counts as that, but for a saddle's unstable one. Diffusion is that of a walk on the listed hops. A hop with no prefactor of its own takes that of r²SCAN's limiting one, and a form with no vibrations of its own takes the entropy of r²SCAN's lowest. The walk's count of parallel paths can be threefold off. The temperatures stand for a working chip, an accelerated test and the hottest step in making its wiring, at zero pressure. The current's force isn't calculated here. Lengths are in Å, volumes in Å³, charges in e and moments in μB. Bader charges are rough, and are left out where the program found their basins unstable.", "search": {"about": "The potential tried hops of near atoms of either element into an empty site, and of two in a chain where one alone fell back. The defect had to stay within about 5 Å across, with at most three further misplaced atoms or empty sites. It sought no saddle over 7 eV. r²SCAN screened the likely hops by single points, and refined the lowest routes by climbing-image elastic bands.", "on the potential": {"forms": 10, "elastic bands": 18}, "in r²SCAN": {"single points": 9, "relaxations": 2, "elastic bands": 4}}, "effective formation energy of its lowest form, eV": {"r²SCAN": 2.12, "PBEsol": 2.27, "RPBE": 1.94, "spread": "0.33 eV, or 16% of their mean size"}, "supercell": [[-7.9832, 9.8915, 0.0], [7.9832, 9.8915, 0.0], [7.9832, 0.0, -10.9901]], "perfect crystal, in r²SCAN": {"Si": {"mean Bader charge": -1.47, "mean Bader volume": 24.4}, "Sc": {"mean Bader charge": 1.47, "mean Bader volume": 11.7}}, "forms, with energies over each method's lowest": [{"form": 1, "energy, eV": {"r²SCAN": 0.0, "PBEsol": 0.0, "RPBE": 0.0}, "in r²SCAN": {"parts": [{"part": "Si vacancy", "neighbours": {"Si": "2 at 2.39", "Sc": "4 at 2.78, 1 at 2.81, 2 at 2.92"}, "neighbours in the perfect cell": {"Si": "2 at 2.43", "Sc": "5 at 2.77, 2 at 2.95"}, "neighbours' mean Bader charges": {"Si": -1.8, "Sc": 1.43}}], "structure": {"elements, in order": "Si47Sc48", "positions": [[-1.9955, 9.1532, -2.7398], [5.9872, 10.6847, -8.2272], [5.9875, 9.1527, -10.0813], [7.9862, 15.6334, -8.2456], [7.9782, 14.0353, -10.0764], [7.9822, 5.7379, -8.2396], [7.9831, 4.1494, -10.0768], [1.992, 10.6827, -4.5808], [1.9957, 9.0845, -6.4109], [1.9373, 10.6892, -0.9159], [1.9839, 9.0894, -2.7464], [9.9751, 10.6831, -8.2408], [9.9674, 9.0898, -10.075], [3.9924, 15.6294, -4.5818], [3.9908, 14.0369, -6.4112], [3.9926, 15.6415, -0.9158], [3.9917, 14.0409, -2.7447], [3.9924, 5.7379, -8.2396], [3.9914, 4.1495, -10.0769], [1.9995, 10.6828, -8.2409], [2.0078, 9.0897, -10.0752], [3.9887, 5.742, -4.5761], [3.9907, 4.1453, -6.4104], [3.992, 5.745, -0.9158], [3.997, 4.1437, -2.7457], [3.9886, 15.6334, -8.2455], [3.997, 14.0355, -10.076], [5.9874, 10.6873, -4.5645], [5.9875, 9.0897, -6.3779], [5.9873, 10.688, -0.916], [5.9874, 9.0967, -2.7375], [5.9876, 0.7957, -8.2575], [13.9707, 9.0967, -10.0847], [-0.0011, 5.738, -4.5815], [7.9841, 14.0373, -6.4109], [-0.0014, 5.7502, -0.9157], [-0.0004, 4.1493, -2.7446], [0.003, 15.6334, -4.5762], [7.9841, 4.1451, -6.4104], [-0.0002, 15.6367, -0.9159], [-0.0052, 14.0354, -2.7454], [9.9825, 10.6827, -4.5814], [9.9791, 9.0843, -6.4112], [-5.929, 10.6893, -0.916], [2.0078, 18.981, -2.7468], [-1.9957, 10.6846, -4.5949], [-1.9956, 9.0893, -6.4442], [-1.9962, 13.4963, -0.9156], [-1.996, 6.3419, -2.7471], [5.9877, 13.4543, -8.253], [5.9872, 6.3414, -10.0742], [0.0024, 8.5152, -8.2557], [7.9631, 11.2676, -10.0323], [7.9566, 8.5139, -8.2446], [7.9969, 1.3738, -10.0848], [1.9948, 13.4575, -4.5727], [1.9957, 6.3164, -6.4105], [1.9869, 13.4567, -0.9159], [1.9916, 6.3205, -2.7485], [9.9776, 13.4578, -8.2487], [9.9748, 6.3206, -10.0729], [4.0186, 18.4057, -4.5777], [3.9918, 11.2635, -6.4082], [-3.9557, 8.5271, -0.9159], [3.9775, 11.265, -2.7372], [4.0182, 8.5139, -8.2443], [11.9612, 11.2653, -10.0846], [1.997, 13.4576, -8.2488], [9.9833, 16.2122, -10.0732], [3.989, 8.5155, -4.5663], [3.992, 1.372, -6.4138], [3.9825, 8.5163, -0.9158], [-3.9719, 11.2676, -2.7895], [11.9726, 8.5153, -8.2555], [4.0117, 11.2679, -10.0323], [5.9871, 13.4608, -4.5746], [5.9874, 6.3123, -6.3918], [-1.996, 3.5726, -0.9157], [5.9876, 6.3197, -2.7464], [5.9871, 3.5693, -8.247], [5.9875, 16.2112, -10.0754], [-0.0267, 8.5141, -4.5774], [7.9827, 11.2639, -6.4086], [-0.0358, 8.5271, -0.9153], [7.9971, 11.265, -2.7371], [7.9856, 8.5155, -4.5666], [-0.0002, 11.2634, -6.4136], [0.0088, 18.4079, -0.916], [-0.0197, 11.2677, -2.7894], [1.9969, 3.5661, -4.5726], [1.9959, 16.2077, -6.4108], [2.0043, 3.5656, -0.9158], [2.0001, 16.2123, -2.7487], [5.9874, 3.5624, -4.5686], [5.9873, 16.2036, -6.4297]]}}}, {"form": 2, "energy, eV": {"r²SCAN": 3.93, "PBEsol": 3.98, "RPBE": 3.63}, "in r²SCAN": {"parts": ["Si vacancy", "Si vacancy", {"part": "Si interstitial", "neighbours": {"Sc": "2 at 2.43, 2 at 2.53", "Si": "2 at 2.52"}}], "the parts' distances from each other": [3.99, 2.53, 2.54]}}], "hops, with energies likewise": [{"hop": 1, "from form": 1, "to form": 1, "moves": ["Si goes 2.34 Å, from Si's site to Si's site"], "saddle, eV": {"r²SCAN": 0.69, "PBEsol": 0.59, "RPBE": 0.6}, "r²SCAN Vineyard prefactor from form 1, THz": 21.0}, {"hop": 2, "from form": 1, "to form": 2, "moves": ["Si goes 2.49 Å, from Si's site to off the sites"], "saddle, eV": {"r²SCAN": 3.96, "PBEsol": 3.98, "RPBE": 3.65}, "r²SCAN Vineyard prefactor from form 1, THz": 19.0}, {"hop": 3, "from form": 1, "to form": 1, "moves": ["Si goes 4.3 Å, from Si's site to Si's site"], "saddle, eV": {"r²SCAN": 4.06, "PBEsol": 4.08, "RPBE": 3.75}, "r²SCAN Vineyard prefactor from form 1, THz": 21.0}], "directions": {"along a": {"the hops in one period of r²SCAN's route, each in some orientation and sense": [2, 2], "limiting hop": {"r²SCAN": 2, "PBEsol": 2, "RPBE": 2}, "migration barrier, eV": {"r²SCAN": 3.96, "PBEsol": 3.98, "RPBE": 3.65, "spread": "0.33 eV, or 8% of their mean size"}, "activation energy, with its formation, eV": {"r²SCAN": 6.08, "PBEsol": 6.25, "RPBE": 5.59, "spread": "0.66 eV, or 11% of their mean size"}, "r²SCAN migration volume": 15.9, "rates": {"r²SCAN unstable mode, i THz": 3.0, "r²SCAN Vineyard prefactor from form 1, in the fixed cell, THz": 19.0, "prefactor with thermal expansion, as used, THz": 950.0, "log10 of the passages over one such saddle each way, per second, over the number of defects in the lowest form": {"100 °C": {"r²SCAN": -38.6, "PBEsol": -38.8, "RPBE": -34.4, "spread": 4.4}, "300 °C": {"r²SCAN": -19.9, "PBEsol": -20.0, "RPBE": -17.2, "spread": 2.8}, "400 °C": {"r²SCAN": -14.7, "PBEsol": -14.8, "RPBE": -12.4, "spread": 2.4}}}, "log10 of the defect's own diffusion coefficient at 300 °C, in cm²/s": {"r²SCAN": -34.9, "PBEsol": -35.1, "RPBE": -32.2}, "limiting saddle, in r²SCAN": {"moving atoms": [{"element": "Si", "off the straight line": 0.05, "neighbours": {"Sc": "2 at 2.42, 1 at 2.48, 1 at 2.71", "Si": "2 at 2.66"}, "Bader charge": -1.36, "Bader volume": 27.3}], "structure": {"elements, in order": "Si47Sc48", "positions": [[-2.0161, 9.1699, -2.7705], [5.9089, 10.6463, -8.1473], [5.9672, 9.1699, -10.0513], [7.9844, 15.6364, -8.2419], [8.0075, 13.9849, -10.0739], [7.9891, 5.7279, -8.2356], [7.9881, 4.1693, -10.0918], [2.0318, 10.6403, -4.6482], [1.9962, 9.0481, -6.4622], [0.2844, 12.0759, -0.9159], [1.9901, 9.1684, -2.7395], [10.015, 10.6402, -8.1736], [9.9733, 9.1684, -10.0823], [4.0108, 15.6318, -4.5983], [3.9978, 14.0288, -6.4169], [4.0464, 15.6987, -0.9159], [4.0371, 14.0614, -2.7761], [4.0108, 5.7403, -8.2235], [4.0371, 4.1699, -10.0457], [1.9885, 10.6723, -8.2514], [2.0051, 9.0936, -10.0908], [3.9916, 5.7286, -4.5754], [3.9978, 4.1373, -6.4049], [3.987, 5.7421, -0.9159], [3.9949, 4.1374, -2.7508], [3.9916, 15.6201, -8.2464], [3.9949, 14.0289, -10.071], [5.9718, 10.6726, -4.5547], [5.9706, 9.0497, -6.3422], [5.9277, 10.6922, -0.9159], [5.9686, 9.0873, -2.7269], [5.9718, 0.7811, -8.2671], [13.9518, 9.0873, -10.0949], [0.0059, 5.728, -4.5863], [7.9885, 14.0252, -6.4116], [0.005, 5.8158, -0.9159], [0.0048, 4.1693, -2.73], [0.0011, 15.6364, -4.5798], [7.9885, 4.1338, -6.4102], [0.0123, 15.6185, -0.9159], [0.0243, 13.9849, -2.7479], [9.9717, 10.6723, -4.5703], [9.9794, 9.0481, -6.3596], [-5.9429, 10.6927, -0.9159], [2.0051, 18.9851, -2.731], [-2.0744, 10.6462, -4.6745], [-2.0126, 9.0497, -6.4796], [-2.0267, 13.484, -0.9158], [-1.971, 6.3605, -2.7649], [5.9941, 13.4478, -8.2507], [6.0122, 6.3605, -10.0569], [-0.005, 8.5113, -8.2766], [7.9326, 11.2184, -9.6627], [7.9743, 8.4912, -8.2107], [7.9787, 1.3738, -10.0946], [2.0103, 13.455, -4.5865], [1.9992, 6.2989, -6.4254], [2.1636, 13.6979, -0.9158], [1.9914, 6.345, -2.7563], [9.9935, 13.455, -8.2353], [9.9746, 6.345, -10.0655], [4.0032, 18.3863, -4.5787], [3.9772, 11.2521, -6.3984], [-3.9402, 8.5567, -0.9158], [3.9549, 11.2666, -2.7744], [4.0032, 8.4949, -8.2432], [11.9381, 11.2666, -10.0474], [1.9933, 13.451, -8.2558], [9.9916, 16.2112, -10.0533], [3.9623, 8.4929, -4.5585], [3.9772, 1.3606, -6.4234], [3.9489, 8.5177, -0.9159], [-3.9903, 11.2558, -2.8078], [11.9455, 8.4929, -8.2633], [3.993, 11.2558, -10.014], [6.0024, 13.452, -4.5735], [5.9928, 6.3006, -6.3877], [-2.0007, 3.5846, -0.9159], [5.9946, 6.3002, -2.7436], [6.0024, 3.5605, -8.2483], [5.9946, 16.1916, -10.0782], [-0.009, 8.4913, -4.6111], [7.9719, 11.2412, -6.3726], [-0.024, 8.7436, -0.9159], [7.9787, 11.2653, -2.7272], [7.9782, 8.5113, -4.5452], [-0.0113, 11.2412, -6.4492], [-0.0049, 18.3991, -0.9159], [-0.0507, 11.2183, -3.1591], [1.9933, 3.5595, -4.566], [1.9992, 16.1904, -6.3964], [2.0077, 3.5736, -0.9159], [2.0083, 16.2112, -2.7685], [5.9941, 3.5563, -4.5711], [5.9928, 16.1921, -6.4341]]}}}, "along b": {"the hops in one period of r²SCAN's route, each in some orientation and sense": [3, 1], "limiting hop": {"r²SCAN": 3, "PBEsol": 3, "RPBE": 3}, "migration barrier, eV": {"r²SCAN": 4.06, "PBEsol": 4.08, "RPBE": 3.75, "spread": "0.33 eV, or 8% of their mean size"}, "activation energy, with its formation, eV": {"r²SCAN": 6.18, "PBEsol": 6.35, "RPBE": 5.69, "spread": "0.67 eV, or 11% of their mean size"}, "r²SCAN migration volume": 15.8, "rates": {"r²SCAN unstable mode, i THz": 2.1, "r²SCAN Vineyard prefactor from form 1, in the fixed cell, THz": 21.0, "prefactor with thermal expansion, as used, THz": 1000.0, "log10 of the passages over one such saddle each way, per second, over the number of defects in the lowest form": {"100 °C": {"r²SCAN": -39.8, "PBEsol": -40.1, "RPBE": -35.6, "spread": 4.5}, "300 °C": {"r²SCAN": -20.7, "PBEsol": -20.9, "RPBE": -18.0, "spread": 2.9}, "400 °C": {"r²SCAN": -15.4, "PBEsol": -15.5, "RPBE": -13.1, "spread": 2.4}}}, "log10 of the defect's own diffusion coefficient at 300 °C, in cm²/s": {"r²SCAN": -35.0, "PBEsol": -35.2, "RPBE": -32.3}, "limiting saddle, in r²SCAN": {"moving atoms": [{"element": "Si", "off the straight line": 1.21, "neighbours": {"Si": "1 at 2.41, 1 at 2.76", "Sc": "1 at 2.41, 1 at 2.44, 1 at 2.50, 1 at 2.62"}, "Bader charge": -1.34, "Bader volume": 26.9}], "structure": {"elements, in order": "Si47Sc48", "positions": [[-1.9908, 9.223, -2.6844], [5.9895, 10.6835, -8.2165], [5.9954, 9.132, -10.1002], [8.0129, 15.5617, -8.241], [6.1252, 12.6328, -10.1637], [8.0015, 5.7292, -8.269], [7.9999, 4.1389, -10.0832], [2.0046, 10.6921, -4.5814], [1.9976, 9.0953, -6.4023], [1.9761, 10.682, -0.9328], [2.0071, 9.0981, -2.7523], [10.0056, 10.6719, -8.2253], [10.014, 9.0546, -10.0731], [3.9979, 15.6729, -4.5611], [3.9502, 14.0663, -6.3523], [3.9844, 15.6376, -0.9135], [3.9919, 14.0572, -2.7468], [3.9787, 5.736, -8.256], [3.9322, 4.1363, -10.0823], [1.9861, 10.6736, -8.2324], [1.9934, 9.0736, -10.0751], [3.9778, 5.7899, -4.628], [3.9825, 4.156, -6.4239], [4.0279, 5.7331, -0.9417], [3.9217, 4.1923, -2.8413], [4.0417, 15.5996, -8.2555], [4.1079, 13.9438, -10.0959], [5.9946, 10.7061, -4.5722], [5.9932, 9.0797, -6.381], [5.9981, 10.6763, -0.9065], [6.0011, 9.1151, -2.7489], [5.9992, 0.7796, -8.2668], [13.99, 9.048, -10.0869], [0.0135, 5.7774, -4.5222], [8.0355, 14.0748, -6.3429], [0.0108, 5.7359, -0.9014], [0.0077, 4.1568, -2.7283], [0.0351, 15.6763, -4.6661], [8.004, 4.149, -6.4455], [0.0382, 15.5879, -0.955], [0.078, 14.0941, -2.8523], [9.984, 10.69, -4.5942], [10.0057, 9.0799, -6.4107], [-5.9464, 10.684, -0.9317], [2.0112, 18.9992, -2.7616], [-1.9862, 10.7178, -4.5773], [-1.9805, 9.1084, -6.4258], [-1.9913, 13.6247, -1.368], [-1.9913, 6.3572, -2.7256], [5.9889, 13.488, -7.8839], [5.9847, 6.3231, -10.0723], [0.0025, 8.4884, -8.2419], [8.0695, 11.0713, -10.0479], [7.9691, 8.5032, -8.2333], [8.0012, 1.3595, -10.0844], [2.0102, 13.4692, -4.5945], [1.9756, 6.3394, -6.4163], [1.9684, 13.4638, -0.9673], [1.999, 6.3422, -2.7322], [9.9584, 13.4555, -8.2102], [10.0097, 6.3072, -10.082], [4.0391, 18.4329, -4.567], [4.0005, 11.2599, -6.411], [-3.9746, 8.5057, -0.9226], [3.9942, 11.2761, -2.7358], [4.0221, 8.5099, -8.2394], [11.9632, 11.255, -10.0814], [2.0318, 13.4477, -8.2713], [9.9474, 16.204, -10.0814], [3.9977, 8.5311, -4.5707], [4.0088, 1.3787, -6.4176], [4.0143, 8.5022, -0.9265], [-3.9929, 11.292, -2.8071], [12.0118, 8.4921, -8.2483], [3.9434, 11.187, -10.0489], [5.9943, 13.4846, -4.5448], [5.9929, 6.3084, -6.4287], [-2.0029, 3.5711, -0.9103], [6.024, 6.3671, -2.8248], [5.9807, 3.5651, -8.2615], [6.0865, 16.0827, -10.0957], [-0.0248, 8.5446, -4.5425], [7.9899, 11.2631, -6.4163], [0.0024, 8.4945, -0.9242], [7.9978, 11.2751, -2.7395], [7.999, 8.5345, -4.5934], [0.0036, 11.2698, -6.4144], [0.0156, 18.3915, -0.9363], [0.0101, 11.2954, -2.7833], [1.9879, 3.5778, -4.5846], [2.0236, 16.2203, -6.4536], [2.0293, 3.5617, -0.9188], [1.9999, 16.243, -2.7696], [5.9948, 3.5978, -4.6126], [6.0262, 16.2384, -6.3888]]}}}, "along c": {"the hops in one period of r²SCAN's route, each in some orientation and sense": [1, 1], "limiting hop": {"r²SCAN": 1, "PBEsol": 1, "RPBE": 1}, "migration barrier, eV": {"r²SCAN": 0.69, "PBEsol": 0.59, "RPBE": 0.6, "spread": "0.10 eV, or 16% of their mean size"}, "activation energy, with its formation, eV": {"r²SCAN": 2.81, "PBEsol": 2.86, "RPBE": 2.54, "spread": "0.32 eV, or 12% of their mean size"}, "r²SCAN migration volume": -1.3, "rates": {"r²SCAN unstable mode, i THz": 3.9, "r²SCAN Vineyard prefactor from form 1, in the fixed cell, THz": 21.0, "prefactor with thermal expansion, as used, THz": 15.0, "log10 of the passages over one such saddle each way, per second, over the number of defects in the lowest form": {"100 °C": {"r²SCAN": 3.9, "PBEsol": 5.3, "RPBE": 5.1, "spread": 1.4}, "300 °C": {"r²SCAN": 7.1, "PBEsol": 8.0, "RPBE": 7.9, "spread": 0.9}, "400 °C": {"r²SCAN": 8.0, "PBEsol": 8.8, "RPBE": 8.7, "spread": 0.8}}}, "log10 of the defect's own diffusion coefficient at 300 °C, in cm²/s": {"r²SCAN": -8.3, "PBEsol": -7.4, "RPBE": -7.6}, "limiting saddle, in r²SCAN": {"moving atoms": [{"element": "Si", "off the straight line": 0.0, "neighbours": {"Sc": "4 at 2.71", "Si": "2 at 2.74"}, "Bader charge": -1.51, "Bader volume": 30.4}], "structure": {"elements, in order": "Si47Sc48", "positions": [[-1.9958, 9.8915, -1.8316], [5.9874, 10.6819, -8.3027], [5.9874, 9.1165, -10.1931], [7.972, 15.6264, -8.2458], [7.9681, 14.0127, -10.0884], [7.9953, 5.741, -8.2414], [7.9884, 4.1397, -10.066], [2.0374, 10.6969, -4.5982], [2.0005, 9.0915, -6.4138], [2.022, 10.6819, -0.9086], [2.0219, 9.101, -2.7548], [9.9837, 10.6915, -8.2397], [10.0206, 9.0861, -10.0552], [4.0068, 15.6618, -4.565], [4.0029, 14.0481, -6.4077], [3.9916, 15.6254, -0.9057], [4.0021, 14.0519, -2.7439], [3.9796, 5.741, -8.2414], [3.9865, 4.1397, -10.0659], [1.9912, 10.6916, -8.2397], [1.9542, 9.0861, -10.0552], [3.9865, 5.7518, -4.5874], [3.9796, 4.1505, -6.412], [4.002, 5.7311, -0.9195], [3.9915, 4.1576, -2.7576], [4.0029, 15.6264, -8.2458], [4.0068, 14.0127, -10.0884], [5.9874, 10.6889, -4.5922], [5.9874, 9.089, -6.429], [5.9874, 10.684, -0.9122], [5.9874, 9.0989, -2.7511], [5.9874, 0.8025, -8.2244], [13.9707, 9.0941, -10.0612], [-0.0152, 5.7703, -4.565], [7.972, 14.0481, -6.4077], [0.0001, 5.7339, -0.9057], [-0.0104, 4.1604, -2.7439], [0.0051, 15.6433, -4.5875], [7.9953, 4.1505, -6.412], [-0.0104, 15.6226, -0.9195], [0.0001, 14.0491, -2.7577], [9.9375, 10.6969, -4.5982], [9.9744, 9.0915, -6.4138], [-6.0135, 10.682, -0.9086], [1.9697, 18.9925, -2.7548], [-1.9958, 10.6665, -4.4603], [-1.9958, 9.101, -6.3507], [-1.9958, 13.4219, -0.9517], [-1.9958, 6.3611, -2.7117], [5.9874, 13.445, -8.2611], [5.9874, 6.3122, -10.0552], [-0.021, 8.517, -8.2071], [7.9775, 11.23, -10.1079], [7.9657, 8.516, -8.2809], [7.9686, 1.373, -10.0561], [2.0138, 13.4721, -4.5806], [1.9818, 6.3252, -6.4065], [1.9987, 13.4514, -0.9186], [1.9987, 6.3316, -2.7448], [9.965, 13.4578, -8.2469], [9.997, 6.3109, -10.0728], [3.9974, 18.4445, -4.5455], [4.0127, 11.266, -6.4464], [-4.0961, 8.4769, -0.8735], [4.0087, 11.2785, -2.7506], [4.0091, 8.516, -8.2809], [11.9895, 11.2645, -10.0561], [2.0098, 13.4578, -8.2469], [9.9611, 16.2024, -10.0728], [4.0063, 8.5185, -4.5974], [4.0091, 1.3755, -6.3725], [4.0087, 8.5045, -0.9128], [-4.0961, 11.3061, -2.7899], [11.9959, 8.517, -8.2071], [3.9974, 11.23, -10.1079], [5.9874, 13.4717, -4.5724], [5.9874, 6.3203, -6.4167], [-1.9958, 3.574, -0.9081], [5.9874, 6.3175, -2.7553], [5.9874, 3.5712, -8.2367], [5.9874, 16.2028, -10.081], [-0.0058, 8.553, -4.5455], [7.9622, 11.2659, -6.4464], [0.1045, 8.4769, -0.8735], [7.9662, 11.2785, -2.7506], [7.9686, 8.5185, -4.5973], [-0.0175, 11.267, -6.3725], [-0.017, 18.396, -0.9128], [0.1045, 11.3061, -2.7898], [1.9778, 3.5806, -4.5806], [2.0099, 16.2167, -6.4065], [1.9929, 3.5599, -0.9186], [1.993, 16.2231, -2.7448], [5.9874, 3.5794, -4.5982], [5.9874, 16.2295, -6.3924]]}}}}, "for reference, copper's vacancy, calculated alike": {"migration barrier, eV": {"r²SCAN": 0.81, "PBEsol": 0.82, "RPBE": 0.69}, "activation energy, with its formation, eV": {"r²SCAN": 1.96, "PBEsol": 2.07, "RPBE": 1.68}}, "doubts": ["Some of these results are doubtful; see the notes after them."], "notes_on_the_results": {"doubts": ["The potential's search left paths untried or unsettled that might be lower along a and along b."]}, "run_times": ["r²SCAN relaxation of the crystal, and its stresses in each functional, in our DFT code (4 atoms): 109 s on 16 vCPUs (AMD EPYC).", "r²SCAN relaxation in our DFT code, 2 runs (95 to 96 atoms): 16 to 44 s each on 16 vCPUs (AMD EPYC).", "r²SCAN single point, with a search for lower electronic states, in our DFT code, 2 runs (95 to 96 atoms): 247 to 698 s each on 16 vCPUs (AMD EPYC).", "PBEsol single point, with a search for lower electronic states, in our DFT code, 2 runs (95 to 96 atoms): 124 to 175 s each on 16 vCPUs (AMD EPYC).", "RPBE single point, with a search for lower electronic states, in our DFT code, 2 runs (95 to 96 atoms): 126 to 180 s each on 16 vCPUs (AMD EPYC).", "r²SCAN vibrations in our DFT code, 6 runs (95 to 96 atoms): 11 to 411 s each on one H200.", "search for forms and paths on a learned potential (95 atoms): 179 s on 16 vCPUs (Intel Xeon).", "r²SCAN single points on proposed structures in our DFT code, 2 runs (95 atoms): 64 to 197 s each on 16 vCPUs (AMD EPYC).", "r²SCAN climbing-image elastic band in our DFT code, 3 runs (95 atoms): 423 to 446 s each on 16 vCPUs (AMD EPYC).", "r²SCAN relaxation in our DFT code (95 atoms): 12 s on one H200.", "r²SCAN climbing-image elastic band in our DFT code (95 atoms): 31 s on one H200.", "r²SCAN single point, with a search for lower electronic states, in our DFT code, 4 runs (95 atoms): 18 to 26 s each on one H200.", "PBEsol single point, with a search for lower electronic states, in our DFT code, 4 runs (95 atoms): 12 to 15 s each on one H200.", "RPBE single point, with a search for lower electronic states, in our DFT code, 4 runs (95 atoms): 12 to 16 s each on one H200."]}